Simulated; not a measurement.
{"formula": "Lu7YO12", "space_group": "I2_12_12_1", "property": "dielectric response", "method": {"name": "r²SCAN perturbation theory, at 0 K", "program": "dft", "known_error": "In our tests against measurements, in r²SCAN, electronic permittivities of main-group and closed-shell compounds were typically 4% too high (65 crystals), and static ones under 20 were 4% off (85, mostly measured at room temperature)."}, "notes": ["The indices and the reflectance, at normal incidence, hold well below the gap and above the vibrations, and the polarisability is by Clausius and Mossotti's relation. A single permittivity is a mean over directions, and the single index and the reflectance follow from the mean electronic permittivity. The principal indices are listed lowest first, and the birefringence is their spread.", "Tensors have x along a and y in the plane of a and b, and a Born tensor is that of the atom at its site's listed position, with a row for each direction of the field. An element's sites are numbered in the structure's order.", "The listed frequencies are harmonic, at Γ and transverse, with each degenerate set given once. Stability away from Γ wasn't calculated.", "The static permittivity is for a cell that keeps its shape, so it leaves out any part from a piezoelectric strain.", "The remaining notes are on the crystal's structure and ground state.", "The gap in r²SCAN is typically 20 to 30% too narrow, by our tests."], "values": {"static_permittivity": 12.7, "electronic_permittivity": 3.86, "ionic_permittivity": 8.81, "refractive_index": 1.96, "principal_refractive_indices": [1.963, 1.965, 1.965], "birefringence": 0.002, "reflectance_below_the_gap": 0.106, "electronic_polarisability_Å3_per_formula_unit": 32.7, "static_permittivity_tensor": [[12.7, 0, 0], [0, 12.6, 0], [0, 0, 12.7]], "electronic_permittivity_tensor": [[3.86, 0, 0], [0, 3.85, 0], [0, 0, 3.86]], "born_charges_e": [{"site": "Lu1", "mean": 3.55, "tensor": [[3.38, 0, 0], [0, 3.41, 0.35], [0, 0.41, 3.87]]}, {"site": "Lu2", "mean": 3.56, "tensor": [[3.39, 0, 0], [0, 3.43, -0.37], [0, -0.42, 3.85]]}, {"site": "Lu3", "mean": 3.55, "tensor": [[3.82, 0, -0.42], [0, 3.4, 0], [-0.37, 0, 3.43]]}, {"site": "Lu4", "mean": 3.56, "tensor": [[3.79, 0, 0.37], [0, 3.44, 0], [0.31, 0, 3.44]]}, {"site": "Lu5", "mean": 3.56, "tensor": [[3.44, -0.35, 0], [-0.39, 3.84, 0], [0, 0, 3.38]]}, {"site": "Lu6", "mean": 3.73, "tensor": [[3.77, 0.49, 0.42], [0.44, 3.71, -0.47], [0.47, -0.42, 3.72]]}, {"site": "Y", "mean": 3.69, "tensor": [[3.58, 0.36, 0], [0.4, 3.92, 0], [0, 0, 3.56]]}, {"site": "O1", "mean": -2.4, "tensor": [[-2.32, 0.03, -0.22], [0.07, -2.24, 0.28], [-0.16, 0.15, -2.65]]}, {"site": "O2", "mean": -2.43, "tensor": [[-2.35, 0, -0.2], [-0.04, -2.26, -0.26], [-0.16, -0.15, -2.67]]}, {"site": "O3", "mean": -2.4, "tensor": [[-2.65, -0.17, -0.16], [-0.24, -2.32, -0.03], [-0.28, -0.07, -2.24]]}, {"site": "O4", "mean": -2.42, "tensor": [[-2.67, 0.13, -0.19], [0.18, -2.3, 0.05], [-0.31, 0.08, -2.29]]}, {"site": "O5", "mean": -2.4, "tensor": [[-2.24, -0.28, 0.08], [-0.16, -2.65, 0.17], [0.04, 0.22, -2.31]]}, {"site": "O6", "mean": -2.41, "tensor": [[-2.24, 0.27, 0.06], [0.16, -2.66, -0.17], [0.01, -0.24, -2.32]]}], "infrared_active_frequencies_cm-1": [88, 90, 92, 98, 98, 103, 103, 105, 105, 112, 114, 116, 124, 126, 128, 131, 132, 133, 135, 138, 144, 145, 148, 166, 174, 177, 177, 177, 179, 189, 192, 204, 214, 234, 238, 238, 284, 288, 291, 315, 318, 321, 322, 325, 325, 330, 333, 334, 336, 336, 340, 360, 361, 362, 362, 364, 364, 367, 370, 371, 388, 392, 392, 413, 414, 415, 425, 426, 429, 449, 451, 451, 475, 480, 480, 490, 490, 491, 506, 509, 510, 538, 541, 544, 568, 569, 571, 610, 613, 613], "permittivity_that_each_adds": [0.01, 0.01, 0.0, 0.0, 0.0, 0.0, 0.0, 0.0, 0.0, 0.0, 0.0, 0.0, 0.01, 0.03, 0.0, 0.05, 0.01, 0.01, 0.0, 0.03, 0.0, 0.01, 0.01, 0.0, 0.0, 0.01, 0.0, 0.0, 0.0, 0.0, 0.0, 0.0, 0.04, 0.03, 0.05, 0.06, 1.55, 1.31, 1.49, 0.35, 0.23, 0.29, 0.0, 0.01, 0.11, 0.18, 0.07, 0.12, 0.2, 0.4, 0.0, 0.0, 0.01, 0.02, 0.01, 0.01, 0.01, 0.54, 0.6, 0.66, 0.01, 0.0, 0.0, 0.0, 0.0, 0.0, 0.02, 0.02, 0.01, 0.0, 0.0, 0.0, 0.01, 0.01, 0.03, 0.0, 0.0, 0.0, 0.0, 0.0, 0.0, 0.0, 0.0, 0.0, 0.03, 0.04, 0.04, 0.0, 0.0, 0.0], "other_optical_frequencies_cm-1": [84, 96, 99, 120, 144, 155, 173, 175, 207, 314, 339, 344, 365, 371, 372, 394, 399, 401, 404, 444, 456, 524, 584, 590, 591, 599, 602], "highest_polar_longitudinal_frequency_cm-1": 618}, "structure": {"cell": {"a": 10.386, "b": 10.392, "c": 10.393}, "sites": [["Lu", "4a", 0.2159, 0, 0.25], ["Lu", "4a", 0.718, 0, 0.25], ["Lu", "4b", 0.25, 0.2831, 0], ["Lu", "4b", 0.25, 0.7843, 0], ["Lu", "4c", 0, 0.25, 0.2169], ["Lu", "8d", 0.0008, 0.4998, 0.4985], ["Y", "4c", 0, 0.25, 0.7176], ["O", "8d", 0.0972, 0.1418, 0.3698], ["O", "8d", 0.0993, 0.3604, 0.8722], ["O", "8d", 0.1296, 0.4019, 0.1426], ["O", "8d", 0.1312, 0.0945, 0.6393], ["O", "8d", 0.1413, 0.1302, 0.0976], ["O", "8d", 0.1431, 0.3704, 0.5971]], "relaxed_in": "r²SCAN", "starting_structure": "a guess, made by putting other elements into another crystal's structure, and relaxing or resizing it with learned potentials"}, "ground_state": {"method": "r²SCAN", "program": "dft", "energy_above_hull_meV_per_atom": 2, "magnetic_order": "none"}, "notes_on_the_results": {"notes": ["Of the 8.81 that the ions add to the mean permittivity, 1.55 comes from the vibration at 284 cm⁻¹ (kinetic energy 90% O), 1.49 from that at 291 cm⁻¹ (86% O) and 1.31 from that at 288 cm⁻¹ (88% O). The polar vibrations' mean frequency, weighted by what each adds and taken over inverse squares, is 301 cm⁻¹. That leaves out those under 131 cm⁻¹, which together add only 0.08.", "The lowest optical vibration's kinetic energy is 95% Lu, and the highest one's 98% O."]}, "run_times": {"this_property": ["r²SCAN DFPT Γ-point phonons, permittivity and Born charges with their ground state (40 atoms, 3×3×3 k-mesh, further k-points of its own for the field's response): 11 min on 16 vCPUs (Intel Xeon)."]}}